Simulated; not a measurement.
{"film": "amorphous In–Ga–Sn–Zn oxide (In:Ga:Sn:Zn = 2:1:1:2)", "defect": "an oxygen vacancy", "series": "Oxygen vacancies in amorphous In–Ga–Sn–Zn oxide (In:Ga:Sn:Zn = 2:1:1:2), from site to site", "method": "Plane-wave PAW DFT in our DFT code, at the one k-point (¼, ¼, ¼) and at the film's own fixed lattice. r²SCAN found the structures, with the middle of a smooth cutoff at 330 eV in the searches and then at 540 eV. HSE06, DD-PBE0 and HISS are single points at those structures, at 510 eV. DD-PBE0 has 1/ε∞ = 0.259 of exact exchange, by the film's calculated ε∞, and HISS is a double range-separated hybrid. An even number of electrons was relaxed without spin, and then tested for a lower magnetic state in r²SCAN, but in the hybrids only at saddles with a narrow gap. \"HSE06, relaxed\" is no single point, but has each structure converged again in HSE06. At each charge DFT relaxed starting structures about the site, and for a full shell that stayed there a learned potential proposed more. The lowest form at the site was taken, which needn't be the lowest in the cell. Where hops were searched, it then settled, step by step, into any lower minimum that it reaches with its electrons kept, either over less than 0.2 eV or, if that minimum is no hop away, by a way no higher than its lowest hop. Values are for the settled form unless they say otherwise. A vacancy lies at that O site of the perfect film which is left over when all O are matched to those by the least movement, so it can move while trapped electrons stay on some of the same metals. An ionised one often settles at another site, and its main level then includes that move. Annealing, which wasn't done, would let an ionised one find lower sites and the glass close up further about it, and so raise its levels. Where no other start held two electrons, some moved metals or an O by 1 to 3 Å to make room for them, and how fast such a form arises is unknown. A hop moves an O or H by over 1.5 Å to another site, or changes what an H is bonded to. It keeps any trapped electrons at every minimum and saddle on its way, and in r²SCAN has a barrier back of at least 0.15 eV. Its barrier is r²SCAN's highest saddle over the start, with no zero-point energy or correction for images. Where it has several, those within 0.1 eV of that one were tested too, and some lower ones, as where its prefactor is large. Its rate adds the waiting time over any of them that lengthens the wait by a quarter or more in some method. An untested one may still be the slowest. A rate is along that one way, and counts no time in any minimum but the start. A hop's end may fall further. A single hop may be undone, so these aren't the activation energies of diffusion. Climbing-image nudged elastic bands (NEBs) ran towards the likeliest neighbouring minima. A saddle was sought at each hump, and any that converged was relaxed down both sides, until saddles, or NEBs with no hump, joined the two ends, or a few rounds had run. The lowest hops found are given, with each sort of end in turn. Rates are from harmonic transition-state theory with quantum modes and no thermal expansion, times Skodje and Truhlar's tunnelling factor for a parabolic barrier. A prefactor is one saddle's rate divided by exp(−barrier/kT), so it includes the zero-point energy, which the barrier leaves out. Every method's rate has r²SCAN's prefactor, in which any other mode within 15 cm⁻¹ of zero counts as 15. The modes are the whole cell's, at the lower cutoff. Structures and charges are r²SCAN's. A metal counts as bonded to O and to H within 2.65 and 2.45 Å for In, 2.35 and 2.2 Å for Ga, 2.6 and 2.35 Å for Sn and 2.5 and 2.25 Å for Zn. A bond to O is broken or made if it passes that by 0.15 Å on both sides. Coordinates are in Å from the O, the vacant site, the H or the middle of two H.", "film's_making": "The film is modelled by 6 cubic and periodic cells of 145 atoms, with no surface and no hydrogen of their own. They're fully oxidised (In at +3, Ga at +3, Sn at +4, Zn at +2), so no cation dopes them, and they have no carriers. A learned potential cooled each from a melt, at 30 K/ps from 1,900 to 700 K, at no pressure. Its cations began mixed at random, and cells so small can't show whether they would separate. 1 more of this film's cells was dropped for beginning to crystallise. r²SCAN relaxed the cells to zero pressure, though a cube keeps a shear stress, mostly of 1 to 2 GPa, and aged them: it put a vacancy (neutral, and +2) or a proton at each O, or a hydride beside each metal atom, relaxed, undid that and relaxed again, and kept forms that were over 0.04 eV lower with no O–O or metal–metal bond. A wider search can still find lower ones. A sputtered or ALD film isn't made so, and its structure may differ.", "known_errors": "A random sample of defects was repeated, across some tens of amorphous oxides of In or Sn with various other cations. At the same structures, 55 r²SCAN barriers differed in VASP by 0.04 eV (root mean square; 5% of their mean). Against the RPA at the same structures, 227 barriers differed by 14% of their mean in r²SCAN, 8% in HSE06, 7% in DD-PBE0 and 18% in HISS (root mean squares). On average r²SCAN's were 7% lower, and HISS's 7% higher. The following tests are of the same methods in amorphous In–Ga–Zn oxides, and not in this film. At 34 sites r²SCAN's search was repeated with twice the effort and another seed. Of their 50 lowest barriers, 37 stayed within 0.05 eV. The rest moved by a median of 24%, and three several-fold, mostly as the defect began in another form. At the full cutoff and with opposite finite differences, 12 hops' r²SCAN prefactors moved by 0.08 of a decade (root mean square; 20%), but the harmonic approximation itself wasn't tested. Converged again in cells eight times as large, in r²SCAN at the lower cutoff, 61 barriers moved by 0.10 eV (root mean square; 12% of their mean), and most where the defect rearranges the film widely. Nine more had saddles whose filled level lay over r²SCAN's conduction edge or within 0.3 eV of it, and at least four of those ionised. Even with their electrons kept at the defect, the nine fell by 25% on average (17% in HSE06 at those structures), and two by over 75%. ", "lab_check": "Nothing that this method gives for defects in this film has been checked against measurements. Against six measured amorphous oxides with Sn or Mg, HSE06's gaps were on average 31% too narrow, and HISS's and DD-PBE0's 12 and 15% off (root mean squares). What follows is of the same method in oxides of In, Ga and Zn alone. We found no measured barrier or rate that is known to be this defect's, so these values are unchecked. Models of films' anneals and transistors' drift that were built on like calculations have missed their tests against measurements.", "cell": {"atoms": "In20 Ga10 Sn10 Zn20 O85", "side_Å": 12.18, "film's_density_g/cm³": 6.36}, "site": "cell 4, site 119 (In2GaZn), an O that was chosen at random, apart from its cell's others", "charges": [{"charge": "+2", "start": {"vacant_O_site_in_the_perfect_film": {"its_metals_(and_how_many_O_each_has)": "Ga at 1.83 Å (4 O), Zn at 1.97 Å (5 O), In at 2.14 Å (6 O), In at 2.49 Å (6 O)", "Bader_charge_e": -1.3, "electron's_potential_energy_over_the_mean_at_O_eV": 0.25}}, "search": "12 relaxations at neighbouring places, 21 NEBs and 23 saddles", "hops": [{"hop": "the vacancy moves", "saddles_on_the_way": 2, "film's_change": {"furthest_move": "O by 2.19 Å", "move_over_0.5_Å": "3 O, 2 Zn and 2 In", "bonds_broken": "3 In–O and 3 Zn–O", "bonds_made": "4 In–O and 3 Zn–O"}, "saddle": {"its_unstable_mode_moves_most": "O", "moving_O's_metals": "Zn at 1.90 Å (5 O), In at 2.02 Å (7 O), In at 2.07 Å (6 O)", "atoms_within_3.5_Å_of_the_moving_O_xyz": "O 0.00 0.00 0.00; Zn -1.50 0.79 -0.87; In -0.29 -2.00 0.00; In 1.12 1.67 0.50; O 0.25 1.92 -1.68; O 1.55 -1.77 1.32; O -2.50 -1.26 -0.23; O -0.42 -1.48 -2.45; O 0.95 1.01 2.64; O 2.90 0.79 -0.24; In 2.71 -1.30 -0.60; O -0.47 2.80 1.27; In 0.61 0.26 -3.10; Ga 1.57 -0.71 2.85; In -1.22 1.49 2.82; O -3.10 1.47 0.07", "imaginary_wavenumber_cm⁻¹": 81}, "end": {"metals_about_the_emptied_site": "In3Zn"}, "end_over_the_start_eV": {"r²SCAN": 0.21, "HSE06": 0.11, "DD-PBE0": 0.1, "HISS": -0.11, "HSE06, relaxed": 0.08}, "barrier_eV": {"r²SCAN": 0.58, "HSE06": 0.51, "DD-PBE0": 0.51, "HISS": 0.42, "HSE06, relaxed": 0.48}, "barrier's_range_across_methods": {"eV": 0.16, "percent_of_their_mean": 33}, "repeats": [{"method": "Exact exchange with RPA correlation in our DFT code, on r²SCAN's orbitals, with a screening cutoff of 200 eV and at the same k-point and structures. The program warns of so coarse a mesh, but in one InGaZnO₄ cell a 2×2×2 one moved a level and two barriers by under 0.01 eV (about 1% of a barrier).", "barrier_eV": 0.59}], "zero-point_change_eV": 0.01, "rates": {"100 °C": {"prefactor_THz": 33.0, "log10_of_the_rate_per_second": {"r²SCAN": 5.6, "HSE06": 6.7, "DD-PBE0": 6.7, "HISS": 7.8, "HSE06, relaxed": 7.0}, "range_in_decades": 2.2}, "250 °C": {"prefactor_THz": 38.0, "log10_of_the_rate_per_second": {"r²SCAN": 7.9, "HSE06": 8.7, "DD-PBE0": 8.7, "HISS": 9.5, "HSE06, relaxed": 8.9}, "range_in_decades": 1.6}, "400 °C": {"prefactor_THz": 40.0, "log10_of_the_rate_per_second": {"r²SCAN": 9.2, "HSE06": 9.8, "DD-PBE0": 9.8, "HISS": 10.4, "HSE06, relaxed": 10.0}, "range_in_decades": 1.2}}}, {"hop": "the vacancy moves", "saddles_on_the_way": 3, "at_the_highest": "a rearrangement on the way", "film's_change": {"furthest_move": "O by 2.06 Å", "move_over_0.5_Å": "7 O, 1 Ga, 3 Zn, 2 In and 1 Sn", "bonds_broken": "5 In–O, 1 Ga–O, 1 Sn–O and 4 Zn–O", "bonds_made": "3 In–O, 1 Ga–O, 1 Sn–O and 5 Zn–O"}, "saddle": {"its_unstable_mode_moves_most": "Ga", "moving_O's_metals": "Sn at 2.11 Å (6 O), In at 2.14 Å (5 O), In at 2.21 Å (5 O)", "atoms_within_3.5_Å_of_the_moving_O_xyz": "O 0.00 0.00 0.00; Sn -0.04 -2.07 0.40; In -0.34 1.31 1.66; In -1.14 0.49 -1.82; O -1.33 -0.38 2.44; O -0.36 -2.24 -1.74; Ga 2.27 0.93 -1.49; O 1.92 -2.13 0.65; O 0.83 1.33 -2.50; O -1.20 2.56 -1.07; O -2.25 -2.29 0.47; O -3.00 -0.22 -1.47; O 0.75 3.09 1.45", "imaginary_wavenumber_cm⁻¹": 65}, "end": {"metals_about_the_emptied_site": "InSnZn"}, "end_over_the_start_eV": {"r²SCAN": 0.28, "HSE06": 0.25, "DD-PBE0": 0.25, "HISS": 0.25, "HSE06, relaxed": 0.25}, "barrier_eV": {"r²SCAN": 0.78, "HSE06": 0.75, "DD-PBE0": 0.75, "HISS": 0.81, "HSE06, relaxed": 0.75}, "barrier's_range_across_methods": {"eV": 0.06, "percent_of_their_mean": 8}, "zero-point_change_eV": 0.0, "rates": {"100 °C": {"prefactor_THz": 6.6, "log10_of_the_rate_per_second": {"r²SCAN": 2.4, "HSE06": 2.7, "DD-PBE0": 2.6, "HISS": 1.9, "HSE06, relaxed": 2.7}, "range_in_decades": 0.8}, "250 °C": {"prefactor_THz": 6.9, "log10_of_the_rate_per_second": {"r²SCAN": 5.4, "HSE06": 5.6, "DD-PBE0": 5.6, "HISS": 5.0, "HSE06, relaxed": 5.6}, "range_in_decades": 0.6}, "400 °C": {"prefactor_THz": 7.0, "log10_of_the_rate_per_second": {"r²SCAN": 7.0, "HSE06": 7.3, "DD-PBE0": 7.2, "HISS": 6.8, "HSE06, relaxed": 7.2}, "range_in_decades": 0.5}}}, {"hop": "the vacancy moves", "saddles_on_the_way": 3, "film's_change": {"furthest_move": "O by 2.55 Å", "move_over_0.5_Å": "6 O, 1 Ga, 3 Zn and 5 In", "bonds_broken": "4 In–O, 1 Ga–O and 4 Zn–O", "bonds_made": "5 In–O, 1 Ga–O, 1 Sn–O and 7 Zn–O"}, "saddle": {"its_unstable_mode_moves_most": "O", "moving_O's_metals": "Ga at 1.82 Å (4 O), In at 2.04 Å (5 O)", "atoms_within_3.5_Å_of_the_moving_O_xyz": "O 0.00 0.00 0.00; Ga -0.22 -1.49 -1.01; In 1.08 1.41 1.00; O -1.45 1.54 1.59; O -1.22 -0.53 -2.36; In -2.29 -0.35 1.60; O 1.34 -0.05 2.49; Zn 1.13 -2.02 1.83; O -2.46 -1.65 -0.06; O 1.39 -2.17 -1.61; Sn -1.74 1.64 -2.05; O -0.41 -3.21 -0.08; O -1.44 3.11 -0.71", "imaginary_wavenumber_cm⁻¹": 119}, "end": {"metals_about_the_emptied_site": "InGaZn"}, "end_over_the_start_eV": {"r²SCAN": 0.71, "HSE06": 0.57, "DD-PBE0": 0.56, "HISS": 0.48, "HSE06, relaxed": 0.56}, "barrier_eV": {"r²SCAN": 1.19, "HSE06": 1.09, "DD-PBE0": 1.09, "HISS": 1.02, "HSE06, relaxed": 1.02}, "barrier's_range_across_methods": {"eV": 0.17, "percent_of_their_mean": 16}, "zero-point_change_eV": 0.03, "rates": {"100 °C": {"prefactor_THz": 3.4, "log10_of_the_rate_per_second": {"r²SCAN": -3.6, "HSE06": -2.2, "DD-PBE0": -2.2, "HISS": -1.3, "HSE06, relaxed": -1.2}, "range_in_decades": 2.4}, "250 °C": {"prefactor_THz": 4.3, "log10_of_the_rate_per_second": {"r²SCAN": 1.1, "HSE06": 2.1, "DD-PBE0": 2.1, "HISS": 2.8, "HSE06, relaxed": 2.8}, "range_in_decades": 1.7}, "400 °C": {"prefactor_THz": 4.7, "log10_of_the_rate_per_second": {"r²SCAN": 3.7, "HSE06": 4.5, "DD-PBE0": 4.5, "HISS": 5.0, "HSE06, relaxed": 5.0}, "range_in_decades": 1.3}}}]}, {"charge": "0", "start": {"vacant_O_site_in_the_perfect_film": {"its_metals_(and_how_many_O_each_has)": "Ga at 1.83 Å (4 O), Zn at 1.97 Å (5 O), In at 2.14 Å (6 O), In at 2.49 Å (6 O)", "Bader_charge_e": -1.3, "electron's_potential_energy_over_the_mean_at_O_eV": 0.25}, "trapped_electrons": {"of_the_highest_filled_level": "Ga with 3 O has 20% (and gains 0.67 e), Zn with 3 O has 11% (and gains 0.24 e), In with 5 O has 7% (and gains 0.24 e)", "closest_of_those_metals": "Ga–Zn at 2.67 Å, against 3.19 in the perfect film"}}, "search": "13 relaxations at neighbouring places, 12 NEBs and 15 saddles", "ionising": "It can give electrons to the conduction band. In r²SCAN the lowest such way found has its top 0.10 eV over the start. That is only an upper bound, and has no rate, since the band lies well over its true edge at this k-point.", "hops": "None with a converged saddle and its electrons trapped all the way was found within about 3.5 eV, which doesn't show that there is none.", "notes": ["The search went on past any minimum in which its electrons stayed on the same two metals, or in the same lone pair of a Sn, Sb or Ge, and counted that as its own site."]}], "note_on_the_runs": "A run of rough relaxations has up to four, with the time of all and the steps of the longest.", "run_times": ["rough r²SCAN relaxations of a search, in our DFT code, 7 runs (144 atoms): 142 to 811 s each on 4 vCPUs (AMD EPYC, Intel Xeon).", "rough r²SCAN bands, with their saddles and descents, in our DFT code, 33 runs (144 atoms): 148 to 3,786 s each on 4 vCPUs (AMD EPYC, Intel Xeon).", "r²SCAN saddle search and single point, in our DFT code, 5 runs (144 atoms): 249 to 882 s each on 8 vCPUs (AMD EPYC, Intel Xeon).", "single points in HSE06, DD-PBE0, HISS, with the search for lower states, in our DFT code, 6 runs (144 atoms): 36 to 56 s each on one H100.", "HSE06 saddle search and single point, in our DFT code, 3 runs (144 atoms): 27 to 45 s each on one H100.", "r²SCAN relaxation and single point, in our DFT code, 3 runs (144 atoms): 166 to 399 s each on 8 vCPUs (AMD EPYC, Intel Xeon).", "HSE06 relaxation and single point, in our DFT code, 3 runs (144 atoms): 24 to 34 s each on one H100.", "the whole cell's rough r²SCAN force constants, by finite differences, in our DFT code, 4 runs (144 atoms): 155 to 186 s each on one H100.", "single point with r²SCAN, then the RPA, in our DFT code, 2 runs (144 atoms): 66 to 76 s each on one H100."]}